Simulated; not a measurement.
{"property": "local vibrational modes of a defect", "host": "rock-salt MgO", "formula": "MgO", "defect": "B on a site of Mg paired with an interstitial H", "symbol": "B_Mg–H_i", "charge": "+2", "space_group_of_the_host": "Fm-3m", "series": ["Local modes of an interstitial H paired with another defect, in rock-salt MgO", "Local modes of B_Mg–H_i in rock-salt MgO, by charge", "Local modes of B_Mg–H_i(+2) across hosts"], "method": "Every value is calculated by DFT, and not measured, in the plane-wave PAW program VASP 6.6.1, and is in the meta-GGA r²SCAN unless it's under another method's name. The cell has 78 sites, on the lattice of r²SCAN in our DFT code, with one mean-value k-point, a cutoff of 500 eV and the PAW files B_GW, H_GW, Mg and O_GW_new. Its charge has a uniform background, and its forces no correction for that. Each run began with a rough one in PBEsol, from neutral atoms, whose mismatch in charge can set off a BRMIX warning there. The form and spin that it starts from were the lowest at this charge in HSE06, in a search of many sites, shapes and spins in our DFT code, on an earlier build, in which this charge is stable for some Fermi levels. That leaves out states whose carrier spreads into the host's bands. Such a search misses a lower form in about 4% of cases. r²SCAN relaxed that start, and moved each light atom (H#2 and B#1) by ±0.02 Å along three axes. The other force constants began as the perfect supercell's in r²SCAN, with guessed springs for new bonds. Those that a local mode needs were then calculated, by further moves along it, until at least 95% of it lay along calculated moves. That analysis is by our own code. To compare methods, the screened hybrid HSE06 and the GGAs PBEsol and RPBE were each set to relax the defect in that cell, and to move it there along the highest of those modes, up to three (only the highest of a degenerate set), allowing for a small change in their shape. All keep that one lattice. Each method's own would change its values. A stretch's anharmonic levels solve Schrödinger's equation on r²SCAN's curve along that mode alone. That leaves out its coupling to bends, rotation and the neighbours' own motion, which matters most for H between two atoms or in a strong hydrogen bond. There is no dispersion term, spin–orbit coupling, temperature or zero-point expansion of the lattice.", "lab_check": "For modes of H, r²SCAN passed a check against 43 measured lines, mostly stretches, in Si, Ge, III–V and II–VI compounds and oxides. Taking the anharmonic fundamental where one is given, it was 3.3% off on average and 12% at worst, and its changes between defects in one host were 15% off, with the right sign in all 61 that were over 3%. Ten of those stretches have only a harmonic value, which was 5% too high on average. With the same anharmonic shifts, HSE06 was about 4% off (mostly too high), PBEsol 6% (mostly too low) and RPBE 3%. For modes of heavier atoms, r²SCAN passed a check against 45 measured lines in semiconductors, with none in an oxide. It found no mode for one. Its harmonic values of the rest were 2.0% off on average and 9% at worst, and its changes between defects in one host were 8% off, with the right sign in 269 of the 270 that were over 3%. HSE06 was about 2% off, and PBEsol and RPBE 3 to 4% too low. Over both H and heavier atoms, 45 isotope shifts were 4.6% off. Most of the measured lines were read in abstracts, reviews and tables, and no mode in a gap of the host's bands was among them.", "known_error": "In 95 defects in oxides, nitrides and other crystals with wide gaps, a cell of about twice this size changed local modes by 0.5% on average and 2.6% at most, but for one that relaxed otherwise. A 2×2×2 k-mesh changed those of about 120 defects by 0.2% on average and 3% at most. Harder PAW files at 950 eV changed 115 defects' modes by 0.5% on average and 7% at most. Moving every atom changed three defects' by at most 0.2%. A mode near a band's edge can count as local in one cell and not in another, and one can be missed if it's weakly localised, above all in a gap, or if it lies mostly on a displaced neighbour. Under 1,000 cm⁻¹ HSE06's values, which come from its forces, are now and then rough. ", "definitions": "A local mode here lies outside the perfect crystal's phonon bands (over 1% above their top, or in a gap and 2.5% clear of them), and has at least 30% of its kinetic energy on the light atoms and their neighbours. The defect's other atoms may have modes of their own, which are given apart, and only where they were calculated and lie over 2% above the bands. The point group is that of the atoms within about 3 Å of the defect, to 0.05 Å. Modes that it makes degenerate are given as one, at their mean, since the cell's shape and its k-points can split them, and can lower the point group too. Wavenumbers are harmonic unless they're called anharmonic, and are for each element's commonest isotope. Whether a mode shows in infrared absorption or Raman scattering isn't calculated. A light atom's force constants and own wavenumbers are with every other atom held, along its three principal axes, and aren't lines of a spectrum. Its quartiles are those of the wavenumbers among which its kinetic energy along that axis is shared once all atoms move. Inside the host's bands these are rough, since they rest mostly on the perfect crystal's force constants, and are no sharp lines. A small v is a vacancy.", "structure_in_r²SCAN": {"shape": "One B lies between the sites, with 3 O at 1.39 to 1.40 Å and 3 Mg at 2.39 to 2.41 Å. One H lies between the sites, with 1 O at 0.97 Å. A 6-fold site of Mg is empty, 1.00 Å from the B and 1.23 Å from the H. Those two atoms are 2.11 Å apart.", "point_group": "Cs", "atoms_Å": {"B#1": "0.000 0.000 0.000", "H#2": "-0.779 0.773 -1.802", "O#3": "-0.580 0.579 -2.736", "O#4": "-0.466 0.468 1.228", "O#5": "-0.479 -1.217 -0.510", "O#6": "1.220 0.475 -0.508", "Mg#7": "1.655 0.590 1.621", "Mg#8": "-0.589 -1.661 1.620", "Mg#9": "1.649 -1.646 -0.625", "O#10": "-2.762 0.568 -0.645"}, "largest_force_left_eV/Å": 0.003}, "electrons_in_r²SCAN": {"net_spin_μB": 0, "least_gap_within_one_spin_at_the_k_point_eV": 5.74, "energies_of_other_net_spins_above_it_unrelaxed_eV": {"2 μB": 5.71}}, "top_of_the_host's_phonon_bands_in_r²SCAN": "703 cm⁻¹, from the force constants of a perfect cell of 160 sites. Those lack the long-range field of the longest longitudinal optical waves, which may lie higher, or in a gap. Without that field a gap among the optical bands can also close, and a mode in it then isn't listed.", "local_modes": [{"r²SCAN_wavenumber_cm⁻¹": 3552, "degeneracy": 1, "lies": "405% above the host's phonon bands", "motion": "It mainly stretches O#3–H#2.", "shares_of_its_kinetic_energy": {"H#2": 0.94, "O#3": 0.06}, "moves_for_a_longest_of_1": {"H#2": "-0.18 0.17 0.97", "O#3": "0.01 -0.01 -0.06"}, "changes_of_bonds_with_those_moves": {"H#2–O#3": 1.06}, "direction_of_H#2's_move": "14° from a ⟨100⟩ direction", "isotopes_in_r²SCAN": [{"change": "D in place of H at H#2", "wavenumber_cm⁻¹": 2585, "shift_cm⁻¹": -966.4, "ratio_of_H's_to_D's": 1.374}, {"change": "¹⁸O in place of ¹⁶O at O#3", "wavenumber_cm⁻¹": 3540, "shift_cm⁻¹": -11.5}], "anharmonic_in_r²SCAN": {"fundamental_cm⁻¹": 3358, "change_from_the_harmonic_%": -5.5, "first_overtone_cm⁻¹": 6512, "fundamental_with_D_cm⁻¹": 2484, "ratio_of_H's_to_D's": 1.352, "change_in_O#3–H#2_in_Å_and_energy_in_eV": ["-0.254 2.899", "-0.127 0.493", "0.000 0.000", "0.127 0.265", "0.254 0.799", "0.382 1.373", "0.509 1.888"], "notes": ["Of the terms that are left out, the neighbours' giving way to its mean pull would by itself lower it by roughly 1%."]}, "by_method_cm⁻¹": {"r²SCAN": 3552, "HSE06": 3638, "PBEsol": 3330, "RPBE": 3425}, "methods'_range_as_%_of_their_mean": 8.8}, {"r²SCAN_wavenumber_cm⁻¹": 1198, "degeneracy": 1, "lies": "70% above the host's phonon bands", "motion": "It mainly stretches O#4–B#1.", "shares_of_its_kinetic_energy": {"B#1": 0.72, "O#4": 0.15, "O#5": 0.03, "H#2": 0.03, "O#6": 0.03}, "moves_for_a_longest_of_1": {"B#1": "0.35 -0.38 -0.86", "H#2": "0.47 -0.48 0.18", "O#4": "-0.14 0.14 0.33", "O#5": "0.02 0.13 0.12", "O#6": "-0.12 -0.02 0.11"}, "changes_of_bonds_with_those_moves": {"B#1–O#4": 1.38, "B#1–O#5": -0.69, "B#1–O#6": -0.64, "B#1–Mg#7": 0.46, "B#1–Mg#8": 0.42, "B#1–Mg#9": -0.76}, "direction_of_B#1's_move": "24° from a ⟨111⟩ direction", "isotopes_in_r²SCAN": [{"change": "D in place of H at H#2", "wavenumber_cm⁻¹": 1192, "shift_cm⁻¹": -5.5, "ratio_of_H's_to_D's": 1.005}, {"change": "¹⁰B in place of ¹¹B at B#1", "wavenumber_cm⁻¹": 1240, "shift_cm⁻¹": 42.6}, {"change": "¹⁸O in place of ¹⁶O at O#4", "wavenumber_cm⁻¹": 1188, "shift_cm⁻¹": -9.8}], "by_method_cm⁻¹": {"r²SCAN": 1198, "HSE06": 1227, "PBEsol": 1185, "RPBE": 1174}, "methods'_range_as_%_of_their_mean": 4.4}, {"r²SCAN_wavenumber_cm⁻¹": 1158, "degeneracy": 1, "lies": "65% above the host's phonon bands", "shares_of_its_kinetic_energy": {"B#1": 0.73, "O#6": 0.11, "O#5": 0.11}, "moves_for_a_longest_of_1": {"B#1": "-0.72 -0.70 0.02", "H#2": "-0.31 -0.30 0.00", "O#4": "0.06 0.05 -0.01", "O#5": "0.15 0.26 0.10", "O#6": "0.27 0.15 -0.10"}, "changes_of_bonds_with_those_moves": {"B#1–O#5": -1.16, "B#1–O#6": 1.18, "B#1–Mg#7": 0.69, "B#1–Mg#8": -0.71}, "direction_of_B#1's_move": "1° from a ⟨110⟩ direction", "isotopes_in_r²SCAN": [{"change": "¹⁰B in place of ¹¹B at B#1", "wavenumber_cm⁻¹": 1199, "shift_cm⁻¹": 41.4}], "by_method_cm⁻¹": {"r²SCAN": 1158, "HSE06": 1191, "PBEsol": 1145, "RPBE": 1133}, "methods'_range_as_%_of_their_mean": 5.1}, {"r²SCAN_wavenumber_cm⁻¹": 944, "degeneracy": 1, "lies": "34% above the host's phonon bands", "motion": "H#2 moves across its bond to O#3: a bend, or wag.", "shares_of_its_kinetic_energy": {"H#2": 0.84, "B#1": 0.05, "O#5": 0.02, "O#6": 0.02}, "moves_for_a_longest_of_1": {"B#1": "-0.05 0.05 0.00", "H#2": "0.68 -0.68 0.27"}, "direction_of_H#2's_move": "16° from a ⟨110⟩ direction", "isotopes_in_r²SCAN": [{"change": "D in place of H at H#2", "no_value": "It then mixes with other modes, or no longer counts as local."}, {"change": "¹⁰B in place of ¹¹B at B#1", "wavenumber_cm⁻¹": 946, "shift_cm⁻¹": 2.5}]}, {"r²SCAN_wavenumber_cm⁻¹": 860, "degeneracy": 1, "lies": "22% above the host's phonon bands", "motion": "It's mostly a motion of other atoms, with under a tenth of its kinetic energy on H#2 and B#1.", "shares_of_its_kinetic_energy": {"O#4": 0.32, "O#6": 0.31, "O#5": 0.31, "H#2": 0.02}, "moves_for_a_longest_of_1": {"B#1": "-0.14 0.13 -0.10", "H#2": "-0.67 0.68 -0.30", "O#3": "0.03 -0.03 -0.04", "O#4": "-0.33 0.33 0.79", "O#5": "-0.34 -0.76 -0.36", "O#6": "0.76 0.34 -0.36", "O#10": "-0.06 -0.02 0.01"}, "changes_of_bonds_with_those_moves": {"B#1–O#4": 0.91, "B#1–O#5": 0.94, "B#1–O#6": 0.94, "B#1–Mg#9": 0.13}, "isotopes_in_r²SCAN": [{"change": "D in place of H at H#2", "no_value": "It then mixes with other modes, or no longer counts as local."}]}, {"r²SCAN_wavenumber_cm⁻¹": 760, "degeneracy": 1, "lies": "8% above the host's phonon bands", "shares_of_its_kinetic_energy": {"B#1": 0.57, "O#4": 0.07, "O#6": 0.07, "O#5": 0.07}, "moves_for_a_longest_of_1": {"B#1": "-0.59 0.59 -0.56", "H#2": "-0.27 0.41 -0.15", "O#4": "0.20 -0.20 0.07", "O#5": "0.20 -0.09 0.18", "O#6": "0.10 -0.20 0.18", "Mg#7": "0.06 0.08 0.07", "Mg#8": "-0.08 -0.06 0.07", "Mg#9": "0.06 -0.06 -0.08", "O#10": "-0.07 -0.03 0.01"}, "changes_of_bonds_with_those_moves": {"B#1–Mg#7": 0.75, "B#1–Mg#8": 0.75, "B#1–Mg#9": 0.76}, "direction_of_B#1's_move": "1° from a ⟨111⟩ direction", "isotopes_in_r²SCAN": [{"change": "¹⁰B in place of ¹¹B at B#1", "wavenumber_cm⁻¹": 782, "shift_cm⁻¹": 21.5}]}, {"r²SCAN_wavenumber_cm⁻¹": 748, "degeneracy": 1, "lies": "6% above the host's phonon bands", "motion": "H#2 moves across its bond to O#3: a bend, or wag.", "shares_of_its_kinetic_energy": {"H#2": 0.71, "O#3": 0.02}, "moves_for_a_longest_of_1": {"H#2": "-0.71 -0.71 0.00"}, "direction_of_H#2's_move": "0° from a ⟨110⟩ direction", "isotopes_in_r²SCAN": [{"change": "D in place of H at H#2", "no_value": "It then mixes with other modes, or no longer counts as local."}]}], "light_atoms_in_r²SCAN": [{"atom": "H#2", "neighbours_Å": {"O#3": 0.975}, "nearest_N_O_or_F_that_it_faces": "O#10, at 2.31 Å from it and 3.02 Å from O#3, with an angle of 130° at the H", "principal_axes": [{"axis": "-0.17 0.17 0.97", "force_constant_eV/Å²": 44.1, "own_wavenumber_cm⁻¹": 3448, "quartiles_cm⁻¹": [3550, 3550, 3550]}, {"axis": "-0.69 0.69 -0.24", "force_constant_eV/Å²": 3.1, "own_wavenumber_cm⁻¹": 915, "quartiles_cm⁻¹": [940, 940, 940]}, {"axis": "0.71 0.71 0.00", "force_constant_eV/Å²": 1.73, "own_wavenumber_cm⁻¹": 683, "quartiles_cm⁻¹": [640, 750, 750]}], "harmonic_zero_point_energy_saved_by_D_meV": 89}, {"atom": "B#1", "neighbours_Å": {"O#4": 1.395, "O#5": 1.404, "O#6": 1.404, "Mg#7": 2.391, "Mg#8": 2.394, "Mg#9": 2.412}, "principal_axes": [{"axis": "-0.35 0.38 0.86", "force_constant_eV/Å²": 44.2, "own_wavenumber_cm⁻¹": 1045, "quartiles_cm⁻¹": [650, 1200, 1200]}, {"axis": "0.72 0.70 -0.02", "force_constant_eV/Å²": 41.2, "own_wavenumber_cm⁻¹": 1009, "quartiles_cm⁻¹": [640, 1160, 1160]}, {"axis": "-0.60 0.61 -0.52", "force_constant_eV/Å²": 17.8, "own_wavenumber_cm⁻¹": 663, "quartiles_cm⁻¹": [480, 760, 760]}]}], "bonds_by_method_Å": {"H#2–O#3": {"r²SCAN": 0.975, "HSE06": 0.97, "PBEsol": 0.993, "RPBE": 0.983}, "H#2···O#10": {"r²SCAN": 2.305, "HSE06": 2.311, "PBEsol": 2.265, "RPBE": 2.269}, "mean from B#1 to O#4, O#5 and O#6": {"r²SCAN": 1.401, "HSE06": 1.395, "PBEsol": 1.407, "RPBE": 1.411}}, "host_crystal": {"primitive_cell_Å": ["2.1019 -2.1019 0.0000", "-2.1019 0.0000 -2.1019", "2.1019 2.1019 0.0000"], "supercell_matrices": {"78 sites": [[-1, 3, 1], [1, 3, 4], [4, 3, 2]]}}, "run_times": ["r²SCAN relaxation, force constants and local modes, in VASP, in the small cell (79 atoms): 3,128 s on 16 vCPUs (AMD EPYC).", "HSE06 relaxation and displacements, in VASP, in the small cell (79 atoms): 788 s on 32 vCPUs (Intel Xeon).", "PBEsol relaxation and displacements, in VASP, in the small cell (79 atoms): 172 s on 16 vCPUs (Intel Xeon).", "RPBE relaxation and displacements, in VASP, in the small cell (79 atoms): 326 s on 16 vCPUs (AMD EPYC).", "r²SCAN single point at another spin, in VASP, in the small cell (79 atoms): 111 s on 16 vCPUs (AMD EPYC)."]}